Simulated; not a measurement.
{"formula": "Ti5Rh2In4", "space_group": "Pbam", "property": "Bader charges", "method": {"name": "r²SCAN, with Bader's analysis of the density", "program": "our DFT code", "known_error": "In our tests on over 100 crystals, our DFT code's and VASP's mean charges of an element differed by 0.01 e in the median, and by about 0.3 e at most, in perchlorates, where our DFT code's match a calculation with all the electrons."}, "notes": ["Sites are numbered by element in the order of the structure's list, and are given only where an element's atoms differ by 0.05 e or more.", "A Bader charge is not an oxidation state: in a salt it's usually smaller, and in an alloy it also counts how the atoms share the space.", "Our own script averages the atoms' charges, and gives any maximum of the density on a bond between two like atoms of a non-metal or metalloid to those atoms.", "Electrons between the atoms, as in an electride, count as an atom's unless the density has a maximum there."], "values": {"mean_charges_e": {"Ti": 1.17, "Rh": -1.68, "In": -0.62}, "charges_of_unlike_sites_e": {"Ti1": 0.78, "Ti2": 1.14, "Ti3": 1.38, "In1": -0.52, "In2": -0.72}, "mean_basin_volumes_Å3": {"Ti": 12.0, "Rh": 21.7, "In": 23.1}}, "structure": {"cell": {"a": 7.307, "b": 17.003, "c": 3.152}, "sites": [["Ti", "2a", 0, 0, 0], ["Ti", "4g", 0.1535, 0.4196, 0], ["Ti", "4g", 0.2238, 0.7224, 0], ["Rh", "4h", 0.0667, 0.3074, 0.5], ["In", "4h", 0.0475, 0.8511, 0.5], ["In", "4h", 0.1876, 0.5652, 0.5]], "relaxed_in": "r²SCAN", "starting_structure": "a guess, made by putting other elements into another crystal's structure, and relaxing or resizing it with learned potentials"}, "ground_state": {"method": "r²SCAN", "program": "our DFT code", "energy_above_hull_meV_per_atom": 0, "magnetic_order": "none"}, "run_times": {"this_property": ["Our DFT code, r²SCAN single point with Bader charges (22 atoms, 220 k-points): 21 s on 16 vCPUs (AMD EPYC)."]}}